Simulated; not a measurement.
{"material": "P4/mmm MnPt(101) on Pnma NdRhO₃(011)", "family": "metals on semiconductors and insulators", "design": {"substrate": "NdRhO3", "film": "MnPt", "fit": 1}, "method": "One abrupt interface between two stoichiometric slabs in vacuum, at 0 K, with the film strained to the substrate. Indices are on the axes of each space group's standard setting. Each crystal was relaxed beforehand in r²SCAN+rVV10 in VASP. The learned potential PET-MAD ranked its faces and endings, and with D3 chose the arrangement, and but for magnetic metals and some other magnets set the film's thinning and inner displacements and each slab's far face, which DFT holds as they are. r²SCAN+rVV10 in our DFT code (PAW, 480 eV, dipole correction) relaxed up to 6 Å on each side of the interface, and the same atoms of each slab alone, for up to three pairs of endings. The values are those of the pair with the highest work of separation less the cost of its two cuts, which is the potential's less what the bare slabs gain in DFT. Band edges are those of the unstrained bulk crystals in HSE06, plus any spin–orbit shift from r²SCAN in VASP, lined up by the atoms' potentials in each slab's middle, and followed to the interface along any field there.", "check_against_measurements": {"summary": "The barriers were compared with published measurements on 249 pairs, whatever face was measured and with a pair's two barriers related by its measured gap, and were 0.45 eV off for electrons and 0.53 for holes (root mean square), with the largest misses on wide gaps. Their differences between two substrates under one metal beat predicting none, though for electrons only narrowly without the gaps of over 5 eV, but those between two metals on one substrate didn't: they were 0.44 eV off against 0.38, though 70% of those measured at 0.2 eV or more had the right sign. The works were compared with those of 62 pairs, mostly from liquid drops on ceramics or glass and then raised by 28% (the median by which the solid metals' calculated surface energies exceed their liquids' measured surface tensions), and were 0.76 J/m² too high on average, most of all on nitrides, SiC and diamond, and their differences were worse than predicting none (1.04 against 0.54 J/m²). The dipole is unchecked. Where two metals' barriers were calculated to differ by 0.65 eV or more, the measured difference was typically a third of that, so a ranking of metals is the calculation's, and may not hold in real contacts. The 25 electron barriers that were calculated at 0.6 eV or less, with 1.5 eV or more for holes, were 0.5 eV too low on average. About a fifth of the library was added after this comparison: most of its magnets, ordered alloys and semimetals, every crystal of over 24 atoms, and those with Pr, Nd or a noble gas. Eleven electron barriers with those metals, seven of them Cr's, were then 0.77 eV off, or 0.43 without Cr on BN, which was 2.2 eV too low. Three more were stopped unfinished.", "properties": {"electron barrier": {"bar": "missed, with an error in a change of substrate of 0.63 eV, against a bar of 0.40 and 1.31 for predicting no change", "least_change_taken_as_resolved": "0.65 eV"}, "hole barrier": {"bar": "missed, with an error in a change of substrate of 0.80 eV, against a bar of 0.40 and 1.71 for predicting no change", "least_change_taken_as_resolved": "0.8 eV"}}, "failed": {"a barrier's change between two metals on one substrate": "an error of 0.44 eV, against a bar of 0.40 and 0.38 for predicting no change", "work of separation": "an error in a change of 1.04 J/m², against a bar of 0.45 and 0.54 for predicting no change"}}, "known_limit": "Against measurements of liquid metals on crystals with a gap, this method's works of separation did worse than predicting no change. They are those of ideal, clean faces, and can be many times the measured ones, above all on diamond, SiC and nitrides.", "warnings": ["r²SCAN often makes a magnetic metal's moments too large, as it may MnPt's.", "The 4f electrons of Nd are held in the core, as for a trivalent atom, by pslibrary's PAW files with an added f projector that was set by agreement with VASP.", "In real NdRhO₃, 4f levels can lie inside this gap, which may then be narrower, and neither code has them.", "Nothing tests how far the two crystals would react in time, or whether this interface could be grown. Other faces, endings or oxygen contents can give very different values."], "caution": "Some of these results are doubtful; see the notes after them.", "substrate": {"formula": "NdRhO3", "space_group": "Pnma", "lattice_lengths_A": [5.823, 7.769, 5.342], "face": "(011)", "cells_in_the_ending": 1, "outer_planes_before_relaxing": "Rh, O₂ at 0.6 Å, Nd₂O₂ at 1.1 Å, O₂ at 1.6 Å (the cut goes through a plane of Rh₂, and leaves it partly filled, with Rh)", "on_the_relaxed_bare_face": "each element's outermost atom lies at a depth of 0.0 Å for O, 0.1 Å for Rh and 0.3 Å for Nd", "hse06_gap_eV": 2.26, "r2scan_rvv10_gap_without_spin_orbit_coupling_eV": 0.92, "spin_orbit_coupling_included": true, "bare_ionisation_energy_eV": 4.8, "bare_electron_affinity_eV": 2.54}, "film": {"formula": "MnPt", "space_group": "P4/mmm", "lattice_lengths_A": [2.826, 2.826, 3.649], "face": "(101)", "cells_in_the_ending": 1, "outer_planes_before_relaxing": "Mn₂Pt₂, Mn₂Pt₂ at 2.2 Å", "on_the_relaxed_bare_face": "each element's outermost atom lies at a depth of 0.0 Å for Mn and 0.1 Å for Pt", "note": "The lattice lengths are the unstrained crystal's, and the bare levels the strained film's.", "bare_work_function_eV": 4.91}, "fit": "2 cells of MnPt(101) on 1 of NdRhO₃(011), with [010] along [100], in 54.9 Å² and 148 atoms; the film is strained by +3.0% and +2.1% in the plane and −2.9% along its normal", "values": {"electron_barrier_eV": 0.87, "hole_barrier_eV": 1.39, "work_of_separation_J_per_m2": 2.22, "shortest_distance_across_A": 1.9, "interface_dipole_eV": 1.5}, "standard_errors": {}, "definitions": {"electron_barrier_eV": "The substrate's conduction edge less the Fermi level.", "hole_barrier_eV": "The Fermi level less the substrate's valence edge.", "work_of_separation_J_per_m2": "The energy to part the interface into two relaxed slabs, with the film still strained.", "shortest_distance_across_A": "The shortest distance between an atom of the substrate and one of the film.", "interface_dipole_eV": "How far joining raises the film's levels against the substrate's, from where a common vacuum level puts them."}, "search": ["the learned potential PET-MAD, with D3's dispersion, relaxed 48 placings of 3 pairs of endings, and has a work of separation of 3.34 J/m² for this one", "NdRhO₃ ends, before relaxing and in one cell of its face, in Rh, O₂ at 0.6 Å, Nd₂O₂ at 1.1 Å, O₂ at 1.6 Å (the cut goes through a plane of Rh₂, and leaves it partly filled, with Rh)", "MnPt ends, before relaxing and in one cell of its face, in Mn₂Pt₂, Mn₂Pt₂ at 2.2 Å", "MnPt's (101) is (111) on the fcc-like axes that are often used for it", "the potential has no spin, and was given La in place of Nd and V in place of Mn", "in the search, magnetic MnPt kept its bulk's structure throughout"], "other_endings": ["in the same DFT with NdRhO₃ ending in another arrangement of the same planes, which ranks 0.26 J/m² behind: electron barrier 0.94 eV, hole barrier 1.32 eV, dipole +1.12 eV and work of separation 2.04 J/m², with a bare ionisation energy of 5.11 eV for NdRhO₃ and Mn–O nearest across (its joined cell's furthest atom, of O, moved 1.26 Å; less sure, for a field in a slab, states deep in a bare slab's gap, a rearranged joined cell and an unsettled relaxation)", "in the same DFT with NdRhO₃ ending in O, Rh at 0.6 Å, O at 1.2 Å, Nd₂O₂ at 1.7 Å (the cut goes through a plane of O₂, and leaves it partly filled, with O), which ranks 0.34 J/m² behind: electron barrier 1.14 eV, hole barrier 1.12 eV, dipole +0.04 eV and work of separation 1.91 J/m², with a bare ionisation energy of 5.99 eV for NdRhO₃ and Mn–O nearest across (its joined cell's furthest atom, of O, moved 1.49 Å; less sure, for a field in a slab, states deep in a bare slab's gap, a rearranged joined cell, the start of a reaction or of mixing and an unsettled relaxation)"], "bonding": "shortest distance across 1.90 Å (Mn–O, the film's atom first); contacts within 1.17 times their covalent radii and 0.7 Å of both atoms' shortest: Mn–O 7.3 per nm² at 1.90–2.09 Å, Mn–Rh 3.6 per nm² at 2.42–2.50 Å, Pt–Rh 1.8 per nm² at 2.57 Å, Pt–Nd 5.5 per nm² at 2.91–3.18 Å", "magnetism": ["bulk MnPt is antiferromagnetic, with 4.0 µB on Mn, which came lowest from 6 collinear starts in VASP's r²SCAN before it was relaxed, by 72 meV for each magnetic atom; longer and non-collinear orders weren't tried, and the real crystal's may differ", "in our DFT code's spheres, which differ from VASP's, its magnetic atoms nearest the interface have 3.4 to 3.7 µB on Mn, against 4.3 µB on Mn at the bare face; inside the slab they have 4.0 to 4.1 µB on Mn", "MnPt's cells are counted as magnetic ones, and its slab's moments needn't cancel", "with spins started as in the bulk, the joined cell has 0.3 µB, and its parts 0.0"], "moments_of_the_structures_atoms_bohr_magnetons": [0.03, -0.0, 0.01, 0.0, 0.0, -0.0, 0.01, 0.0, -0.0, -0.0, -0.0, -0.0, -0.0, -0.0, -0.0, 0.0, -0.0, -0.0, -0.0, -0.0, -0.0, -0.0, -0.0, 0.0, 0.0, -0.0, -0.0, -0.0, -0.0, -0.0, -0.0, -0.0, -0.0, 0.0, -0.0, -0.0, 0.0, -0.0, -0.0, -0.0, -0.0, -0.0, 0.0, 0.0, 0.0, -0.0, 0.0, -0.0, -0.0, -0.0, -0.0, -0.0, 0.0, 0.0, 0.0, -0.0, 0.0, 0.0, 0.0, 0.0, 0.0, 0.0, -0.0, -0.0, -0.0, 0.0, -0.0, 0.0, 0.0, 0.0, 0.0, -0.0, -0.0, 0.0, -0.0, 0.0, -0.0, -0.0, -0.0, -0.0, 0.0, 0.0, 0.01, -0.0, -0.0, 0.0, 0.0, -0.0, 0.0, 0.03, -0.01, -0.0, 0.04, 0.05, -0.01, 0.01, -0.0, -0.01, 0.03, 0.1, 4.22, -0.0, -4.22, -0.0, 4.07, -0.0, -4.07, -0.0, 4.06, -0.0, -4.05, -0.0, 4.09, 0.0, -4.08, -0.0, 3.99, -0.01, -3.96, -0.0, 3.38, -0.01, -3.58, -0.01, 4.22, 0.0, -4.22, 0.0, 4.07, 0.0, -4.07, 0.0, 4.06, 0.0, -4.06, 0.0, 4.09, 0.01, -4.08, 0.01, 3.99, 0.01, -3.96, 0.02, 3.56, 0.01, -3.72, 0.01], "structure": {"cell_A": [[5.823, 0.0, 0.0], [0.0, 9.428, 0.0], [0.0, 0.0, 48.0]], "symbols": "Rh O O Nd Nd O O O O Rh Rh O O O O Nd Nd O O Rh Rh O O Nd Nd O O O O Rh Rh O O O O Nd Nd O O Rh Rh O O Nd Nd O O O O Rh Rh O O O O Nd Nd O O Rh Rh O O Nd Nd O O O O Rh Rh O O O O Nd Nd O O Rh Rh O O Nd Nd O O O O Rh Rh O O O O Nd Nd O O Rh Mn Pt Mn Pt Mn Pt Mn Pt Mn Pt Mn Pt Mn Pt Mn Pt Mn Pt Mn Pt Mn Pt Mn Pt Mn Pt Mn Pt Mn Pt Mn Pt Mn Pt Mn Pt Mn Pt Mn Pt Mn Pt Mn Pt Mn Pt Mn Pt", "substrate_atoms": 100, "positions_from_the_learned_potential_A": [[2.72, 5.49, 6.92], [4.09, 1.47, 7.05], [4.45, 6.21, 6.88], [5.58, 3.3, 7.38], [3.39, 8.75, 7.19], [1.28, 1.66, 7.6], [1.13, 6.31, 6.96], [3.28, 3.95, 7.96], [5.54, 8.57, 7.74], [5.67, 6.72, 8.4], [2.93, 2.09, 8.58], [2.83, 0.12, 9.23], [0.19, 4.76, 9.15], [4.78, 2.3, 9.6], [4.06, 6.99, 9.67], [0.41, 0.38, 9.6], [2.49, 5.21, 9.88], [1.77, 2.67, 10.2], [1.16, 7.35, 10.04], [2.91, 8.26, 10.81], [0.02, 3.53, 10.81], [4.07, 4.42, 11.44], [4.7, 9.14, 11.41], [5.42, 6.62, 11.76], [3.33, 1.87, 11.78], [1.14, 4.84, 12.0], [1.77, 0.13, 12.0], [3.11, 6.99, 12.43], [5.63, 2.28, 12.43], [0.0, 0.35, 13.04], [2.91, 5.06, 13.04], [2.72, 3.13, 13.66], [0.19, 7.84, 13.66], [4.68, 5.28, 14.09], [4.05, 0.57, 14.09], [0.45, 3.54, 14.25], [2.47, 8.25, 14.25], [1.77, 5.68, 14.66], [1.14, 0.97, 14.66], [2.91, 1.86, 15.24], [0.0, 6.58, 15.24], [4.05, 7.47, 15.82], [4.68, 2.76, 15.82], [5.38, 0.18, 16.23], [3.36, 4.9, 16.23], [1.14, 7.87, 16.4], [1.77, 3.15, 16.4], [3.11, 0.59, 16.83], [5.63, 5.31, 16.83], [0.0, 3.37, 17.44], [2.91, 8.09, 17.44], [2.72, 6.16, 18.06], [0.19, 1.44, 18.06], [4.68, 8.31, 18.49], [4.05, 3.6, 18.49], [0.45, 6.56, 18.66], [2.47, 1.85, 18.66], [1.77, 8.71, 19.06], [1.14, 3.99, 19.06], [2.91, 4.89, 19.65], [0.0, 0.17, 19.65], [4.05, 1.07, 20.23], [4.68, 5.78, 20.23], [5.38, 3.21, 20.64], [3.36, 7.93, 20.64], [1.14, 1.47, 20.8], [1.77, 6.18, 20.8], [3.11, 3.62, 21.23], [5.63, 8.33, 21.23], [0.0, 6.4, 21.85], [2.91, 1.69, 21.85], [2.72, 9.18, 22.46], [0.19, 4.47, 22.46], [4.66, 1.93, 22.92], [4.1, 6.65, 22.93], [0.4, 0.14, 23.17], [2.47, 4.93, 23.05], [1.76, 2.32, 23.44], [1.14, 7.07, 23.48], [2.95, 7.96, 24.11], [5.8, 3.22, 24.07], [4.08, 4.12, 24.58], [4.66, 8.82, 24.86], [5.37, 6.34, 25.15], [3.27, 1.67, 25.12], [1.08, 4.49, 25.29], [1.84, 9.16, 25.27], [2.93, 6.71, 25.74], [5.61, 1.86, 25.7], [5.31, 0.02, 26.7], [2.91, 4.7, 26.19], [2.68, 2.91, 26.97], [5.57, 7.55, 27.29], [4.69, 4.89, 27.04], [3.0, 0.72, 28.65], [0.41, 3.14, 27.45], [2.12, 8.19, 27.38], [1.61, 5.24, 29.17], [0.08, 0.76, 28.54], [4.64, 6.13, 28.56], [0.14, 5.11, 41.12], [4.51, 7.47, 41.12], [0.14, 0.4, 41.12], [1.6, 7.47, 41.12], [0.14, 8.06, 38.95], [1.6, 5.7, 38.95], [0.14, 3.35, 38.95], [4.51, 5.7, 38.95], [0.14, 1.58, 36.78], [4.51, 3.94, 36.78], [0.14, 6.29, 36.78], [1.6, 3.94, 36.78], [0.14, 4.53, 34.61], [4.51, 6.88, 34.61], [0.14, 9.24, 34.61], [1.6, 6.88, 34.61], [0.14, 7.47, 32.44], [1.6, 5.12, 32.44], [0.14, 2.76, 32.44], [4.51, 5.12, 32.44], [0.14, 0.99, 30.27], [4.51, 3.35, 30.27], [0.14, 5.71, 30.27], [4.51, 8.06, 30.27], [3.05, 0.4, 41.12], [1.6, 2.76, 41.12], [3.05, 5.11, 41.12], [4.51, 2.76, 41.12], [3.05, 3.35, 38.95], [4.51, 0.99, 38.95], [3.05, 8.06, 38.95], [1.6, 0.99, 38.95], [3.05, 6.29, 36.78], [1.6, 8.65, 36.78], [3.05, 1.58, 36.78], [4.51, 8.65, 36.78], [3.05, 9.24, 34.61], [1.6, 2.17, 34.61], [3.05, 4.53, 34.61], [4.51, 2.17, 34.61], [3.05, 2.76, 32.44], [4.51, 0.4, 32.44], [3.05, 7.47, 32.44], [1.6, 0.4, 32.44], [3.05, 5.71, 30.27], [1.6, 8.06, 30.27], [3.05, 0.99, 30.27], [1.6, 3.35, 30.27]], "relaxed_positions_A": [[2.72, 5.49, 6.92], [4.09, 1.47, 7.05], [4.45, 6.21, 6.88], [5.58, 3.3, 7.38], [3.39, 8.75, 7.19], [1.28, 1.66, 7.6], [1.13, 6.31, 6.96], [3.28, 3.95, 7.96], [5.54, 8.57, 7.74], [5.67, 6.72, 8.4], [2.93, 2.09, 8.58], [2.83, 0.12, 9.23], [0.19, 4.76, 9.15], [4.78, 2.3, 9.6], [4.06, 6.99, 9.67], [0.41, 0.38, 9.6], [2.49, 5.21, 9.88], [1.77, 2.67, 10.2], [1.16, 7.35, 10.04], [2.91, 8.26, 10.81], [0.02, 3.53, 10.81], [4.07, 4.42, 11.44], [4.7, 9.14, 11.41], [5.42, 6.62, 11.76], [3.33, 1.87, 11.78], [1.14, 4.84, 12.0], [1.77, 0.13, 12.0], [3.11, 6.99, 12.43], [5.63, 2.28, 12.43], [0.0, 0.35, 13.04], [2.91, 5.06, 13.04], [2.72, 3.13, 13.66], [0.19, 7.84, 13.66], [4.68, 5.28, 14.09], [4.05, 0.57, 14.09], [0.45, 3.54, 14.25], [2.47, 8.25, 14.25], [1.77, 5.68, 14.66], [1.14, 0.97, 14.66], [2.91, 1.86, 15.24], [0.0, 6.58, 15.24], [4.05, 7.47, 15.82], [4.68, 2.76, 15.82], [5.38, 0.18, 16.23], [3.36, 4.9, 16.23], [1.14, 7.87, 16.4], [1.77, 3.15, 16.4], [3.11, 0.59, 16.83], [5.63, 5.31, 16.83], [0.0, 3.37, 17.44], [2.91, 8.09, 17.44], [2.72, 6.16, 18.06], [0.19, 1.44, 18.06], [4.68, 8.31, 18.49], [4.05, 3.6, 18.49], [0.45, 6.56, 18.66], [2.47, 1.85, 18.66], [1.77, 8.71, 19.06], [1.14, 3.99, 19.06], [2.91, 4.89, 19.65], [0.0, 0.17, 19.65], [4.05, 1.07, 20.23], [4.68, 5.78, 20.23], [5.38, 3.21, 20.64], [3.36, 7.93, 20.64], [1.14, 1.47, 20.8], [1.77, 6.18, 20.8], [3.11, 3.62, 21.23], [5.63, 8.33, 21.23], [0.0, 6.4, 21.85], [2.91, 1.69, 21.85], [2.72, 9.18, 22.46], [0.19, 4.47, 22.46], [4.68, 1.89, 22.88], [4.05, 6.64, 22.88], [0.45, 0.15, 23.08], [2.45, 4.89, 23.04], [1.75, 2.27, 23.47], [1.15, 7.04, 23.45], [2.92, 7.92, 24.04], [5.81, 3.18, 24.03], [4.02, 4.05, 24.55], [4.67, 8.77, 24.66], [5.4, 6.22, 24.96], [3.35, 1.54, 25.05], [1.15, 4.47, 25.21], [1.76, 9.17, 25.27], [3.15, 6.59, 25.58], [5.62, 1.88, 25.61], [5.75, -0.05, 26.34], [2.99, 4.61, 26.25], [2.85, 2.76, 26.89], [6.04, 7.53, 26.89], [4.75, 4.67, 27.04], [4.08, 0.28, 27.47], [0.67, 3.04, 27.36], [2.52, 7.95, 27.29], [2.19, 5.23, 28.14], [1.04, 0.61, 27.87], [5.26, 6.21, 28.1], [0.76, 5.0, 40.86], [5.13, 7.35, 40.86], [0.76, 0.28, 40.86], [2.22, 7.35, 40.86], [0.76, 7.94, 38.69], [2.22, 5.59, 38.69], [0.76, 3.23, 38.69], [5.13, 5.59, 38.69], [0.76, 1.46, 36.52], [5.13, 3.82, 36.52], [0.76, 6.18, 36.52], [2.22, 3.82, 36.52], [0.75, 4.39, 34.29], [5.13, 6.74, 34.36], [0.78, 9.12, 34.28], [2.22, 6.74, 34.35], [0.73, 7.28, 32.2], [2.23, 4.98, 32.1], [0.76, 2.57, 32.15], [5.12, 5.0, 32.04], [0.79, 0.6, 29.75], [5.13, 3.04, 30.06], [0.92, 5.33, 29.8], [5.09, 7.8, 30.11], [3.67, 0.28, 40.86], [2.22, 2.64, 40.86], [3.67, 5.0, 40.86], [5.13, 2.64, 40.86], [3.67, 3.23, 38.69], [5.13, 0.87, 38.69], [3.67, 7.94, 38.69], [2.22, 0.87, 38.69], [3.67, 6.18, 36.52], [2.22, 8.53, 36.52], [3.67, 1.46, 36.52], [5.13, 8.53, 36.52], [3.68, 9.12, 34.3], [2.22, 2.04, 34.34], [3.69, 4.39, 34.3], [5.14, 2.03, 34.35], [3.71, 2.56, 32.18], [5.14, 0.28, 32.09], [3.69, 7.28, 32.21], [2.25, 0.31, 32.08], [3.53, 5.3, 29.66], [2.21, 7.77, 30.18], [3.82, 0.69, 29.43], [2.26, 2.9, 30.11]], "largest_force_eV_per_A": 0.477}, "notes_on_the_results": {"warnings": ["The slab of NdRhO₃ carries a field, by which its levels are put 0.20 eV lower at the interface than in its middle. The values are less sure for that.", "Alone, the slab of NdRhO₃ has states deep in its gap, as a face that isn't fully reconstructed does. Its bare levels, the dipole and the work may therefore be far from a real surface's, and so may the line-up where the crystals hardly bond.", "The crystals have begun to react or mix, and the values include that. These atoms have lost at least half of their shortest bonds to their own crystal, and are bonded to the other: 1 O of NdRhO₃ (from Rh to Mn).", "Relaxation hadn't settled in the joined cell (0.48 eV/Å)."]}, "run_times": ["structure search with the learned potential PET-MAD and D3 (148 atoms): 498 s on 16 vCPUs (AMD EPYC).", "r²SCAN+rVV10 potentials and edges of a bulk crystal in our DFT code (20 atoms): 7 s on 16 vCPUs (AMD EPYC).", "HSE06 band edges of a bulk crystal in our DFT code (20 atoms): 101 s on 60 vCPUs (Intel Xeon).", "r²SCAN+rVV10 relaxation of a slab in our DFT code, 11 runs (48 to 148 atoms): 221 to 4,604 s each on 16 vCPUs (Intel Xeon).", "r²SCAN+rVV10 single point of a slab in our DFT code, 3 runs (148 atoms): 737 to 1,036 s each on 60 vCPUs (AMD EPYC, Intel Xeon).", "r²SCAN+rVV10 single point of a slab in our DFT code, 4 runs (48 to 100 atoms): 94 to 268 s each on 16 vCPUs (Intel Xeon).", "r²SCAN+rVV10 relaxation of a slab in our DFT code, 2 runs (148 atoms): 5,007 to 8,464 s each on 16 vCPUs (Intel Xeon)."]}